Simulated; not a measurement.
{"title": "Mo dissolved in TaB₂", "series": ["Guests in TaB₂, between the sites", "Guests in TaB₂, on the Ta site", "Mo in conducting borides, oxides and phosphides, between the sites", "Mo in conducting borides, oxides and phosphides, on a metal's site"], "method": "Plane-wave PAW DFT in our DFT code, in a neutral periodic cell of the ideal crystal, of fixed size, at 0 K, with no zero-point energy or spin–orbit coupling. The learned potential PET-OMat-S 1.0 proposed starting structures, and gives none of the values. r²SCAN relaxed them with quicker settings: a 2×2×2 k-mesh, a smearing of 0.2 eV, coarser grids, larger cores for a host's late metals, and plane waves that fade out around 390 eV. r²SCAN's energies are single points at those structures, on a 6×6×5 mesh (interpolated from a coarser one) with that cutoff at 450 eV and a search for lower electronic and magnetic states, and are extrapolated from a smearing of 0.1 eV to none. PBEsol, RPBE and optB86b-vdW gave single points on the coarse mesh, with spin only where r²SCAN has moments and with those structures stretched to each one's own lattice, and take r²SCAN's correction for the mesh. Tantalum has 13 valence electrons.", "definitions": "A solution energy is that of putting one guest atom in the crystal, and is positive where that costs energy. The guest comes from body-centred cubic Mo. A removed host atom joins its own pure element (body-centred cubic Ta; α-rhombohedral B), so energies for different sites aren't for one equilibrium. A relaxation volume is by how much the defect would swell the crystal at a fixed shape (which the bulk modulus also assumes), from the cell's pressure. The strain energy is roughly what that swelling would take off the solution energy, and hasn't been taken off.", "known_errors": "These solution energies haven't been checked against measurements. In tests, a final mesh 1.6 times as dense moved 9 solution energies by 0.03 eV on average (0.9% of their size, and 0.06 eV at most). Cells of twice the size moved 15 solution energies by 0.05 eV on average (1.4% of their size, and 0.19 eV at most). VASP in our DFT code's place moved 9 solution energies by 0.01 eV on average (0.3% of their size, and 0.03 eV at most).", "host": {"name": "TaB₂", "structure": "AlB₂ type", "space_group": "P6/mmm (191)", "r²SCAN lattice constants, Å": [3.09, 3.09, 3.304], "r²SCAN bulk modulus, GPa": 315, "supercell": "192 sites, at least 12.36 Å from their images", "formation energy, eV per atom": {"r²SCAN": -0.68, "PBEsol": -0.71, "RPBE": -0.63, "optB86b-vdW": -0.66}, "r²SCAN mean Bader charges, e": {"Ta": 1.52, "B": -0.76}}, "sites": {"on the Ta site": {"solution energy, eV": {"against pure Ta": {"r²SCAN": 1.19, "PBEsol": 1.19, "RPBE": 1.05, "optB86b-vdW": 1.13}}, "agreement": "r²SCAN, PBEsol, RPBE and optB86b-vdW put it from 1.05 to 1.19 eV, a spread of 12% of r²SCAN's value.", "in r²SCAN": {"guest's nearest atoms' distances, Å": {"B": [2.32, 2.32, 2.32, 2.32, 2.32, 2.32, 2.55, 2.55, 2.55, 2.55, 2.55, 2.55]}, "guest's Bader charge, e": 0.92, "guest's Bader volume, Å³": 12.0, "guest's moment, μB": 0.0, "relaxation volume, Å³": -0.3, "those distances in the perfect crystal, Å": {"B": [2.43, 2.43, 2.43, 2.43, 2.43, 2.43, 2.43, 2.43, 2.43, 2.43, 2.43, 2.43], "Ta": [3.09, 3.09, 3.09, 3.09, 3.09, 3.09]}, "guest's distance from the site, Å": 0.2, "largest move of a host atom, Å": 0.06, "strain energy of the fixed cell, eV": 0.0, "atoms around the guest (x y z from it, Å)": "B 0.00 1.79 1.47; B 0.00 -1.79 1.47; B -1.55 -0.90 1.47; B -1.55 0.90 1.47; B 1.55 0.90 1.47; B 1.55 -0.90 1.47; B 0.00 1.76 -1.84; B 0.00 -1.76 -1.84; B -1.52 0.88 -1.84; B -1.52 -0.88 -1.84; B 1.53 0.88 -1.84; B 1.53 -0.88 -1.84; Ta 0.00 0.00 3.07; Ta -3.09 0.00 -0.22; Ta 3.09 0.00 -0.22; Ta -1.54 2.68 -0.21; Ta -1.54 -2.68 -0.21; Ta 1.55 2.68 -0.21; Ta 1.55 -2.68 -0.21"}}, "added, as an interstitial": {"solution energy, eV": {"r²SCAN": 9.44, "PBEsol": 9.62, "RPBE": 8.88, "optB86b-vdW": 9.2}, "agreement": "r²SCAN, PBEsol, RPBE and optB86b-vdW put it from 8.88 to 9.62 eV, a spread of 8% of r²SCAN's value.", "in r²SCAN": {"form": "The guest is on a site of B, 0.05 Å from its centre. Empty or shared site: B (1.7 Å from the guest). An atom of B (2.0 Å from the guest) lies off the sites, 1.55 Å from an atom of B. An atom of B (2.0 Å from the guest) lies off the sites, 1.55 Å from an atom of B.", "guest's nearest atoms' distances, Å": {"B": [2.01, 2.01, 2.05, 2.05]}, "guest's moment, μB": 0.0, "relaxation volume, Å³": 27.9, "atoms around the guest (x y z from it, Å)": "B 1.70 1.07 0.00; B -1.71 1.07 0.00; B 0.00 -1.89 0.78; B 0.00 -1.89 -0.78; Ta 0.00 1.91 1.83; Ta 0.00 1.91 -1.83; Ta 1.63 -0.86 1.91; Ta 1.63 -0.86 -1.91; Ta -1.64 -0.86 1.91; Ta -1.64 -0.86 -1.91; B 1.43 -2.61 0.00; B -1.43 -2.61 0.00; B 3.10 0.05 0.00; B -3.10 0.05 0.00; B 1.57 2.77 0.00; B -1.57 2.77 0.00; B 0.00 0.05 3.37; B 0.00 0.05 -3.37; B 3.02 -1.72 0.00; B -3.02 -1.72 0.00", "strain energy of the fixed cell, eV": 0.44}}}, "notes_on_the_results": {"doubts": ["In r²SCAN this ideal crystal would gain by forming vacancies at any chemical potentials, so a real one probably differs from it, and nothing is given for an equilibrium."]}, "run_times": ["r²SCAN relaxation of the perfect supercell, in our DFT code (192 atoms): 106 s on 16 vCPUs (AMD EPYC).", "r²SCAN single points at the full cutoff, on the fine mesh with a search for lower electronic states, and on the coarse mesh, in our DFT code, 2 runs (192 atoms): 583 to 2,993 s each on 16 vCPUs (AMD EPYC, Intel Xeon).", "single points in PBEsol, RPBE, optB86b-vdW, in our DFT code, 2 runs (192 atoms): 155 to 462 s each on 8 vCPUs (AMD EPYC).", "relaxations of a reference crystal or molecule in each functional, in our DFT code, 8 runs (1 to 36 atoms): 5 to 37 s each on 8 vCPUs (AMD EPYC).", "a search for single sites' forms with the learned potential PET-OMat-S 1.0, which only proposes structures (192 atoms): 57 s on 4 vCPUs (AMD EPYC).", "r²SCAN relaxations of one site, in our DFT code (192 atoms): 372 s on 8 vCPUs (AMD EPYC).", "a search for forms and paths with the learned potential PET-OMat-S 1.0, which only proposes structures (193 atoms): 2,927 s on 8 vCPUs (AMD EPYC).", "a stretch of the search for the lowest path, which is many r²SCAN relaxations and elastic bands, in our DFT code, 10 runs (193 atoms): 2,848 to 4,702 s each on 16 vCPUs (AMD EPYC, Intel Xeon).", "a stretch of the search for the lowest path, which is many r²SCAN relaxations and elastic bands, in our DFT code (193 atoms): 124 s on one H100.", "r²SCAN single points at the full cutoff, on the fine mesh with a search for lower electronic states, and on the coarse mesh, in our DFT code, 8 runs (193 atoms): 36 to 47 s each on one H100.", "single points in PBEsol, RPBE, optB86b-vdW, in our DFT code (193 atoms): 58 s on one H100.", "single points in HSE06, in our DFT code (193 atoms): 65 s on one H100."]}